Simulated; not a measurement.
{"reaction": "MoCl5 + SiF2 → Mo(SiClF2)Cl4", "what": "Insertion in the gas: SiF2 inserts into the Mo–Cl bond.", "about": "One reaction of two uncharged molecules in the gas. The first is a precursor for atomic layer or chemical vapour deposition, a fragment of one or the product of its earlier exchanges, and the other a co-reactant, etchant, by-product or radical that it may meet. Such reactions run where doses overlap, and are only analogues of those on a surface. The reaction was listed by rule, so the same pair may react faster in another way, and its molecules may never have been made. Each is taken as a monomer, though some, such as BH3 and many of Al's, dimerise. Formulas show which atoms are joined, and no multiple bonds.", "method": {"program": "PySCF 2.15.1, in Gaussian basis sets with density fitting. Elements beyond Kr have scalar-relativistic core potentials, and lighter ones no relativity.", "search": "The learned potential OrbMol-v2 searched each molecule's shapes, conformers and spins. It sought the path from random guesses with the bonds half made, and by drawing the free molecules together, and followed each saddle down on both sides. Isomers of one complex are taken to interconvert freely.", "structures": "The lowest few forms of each molecule and the lowest path's saddles were relaxed in ωB97X-D3(BJ), in def2-TZVP with def2-SVP on C and H. So were that path's intermediates, and the reactants' complex and the deepest one where the potential binds them by over 34 kJ/mol, in one whole spin. That functional also gave the harmonic vibrations (by finite differences), the dipoles, the Mayer bond orders and the Hirshfeld charges, whose free atoms are spherical, spin-restricted Hartree–Fock ones.", "energies": "Single points on those structures in def2-TZVPD, with no counterpoise correction. ωB97M-V is the main method, and each molecule has the spin that is lowest in it. Open shells are unrestricted, and so is a singlet saddle, pair's complex or molecule with a partly filled d shell, where ωB97X-D3(BJ) finds that lower. Those states were tested for stability only in that functional, from which the others start. The d⁰ molecules of Cr, Ru and Os were tested too, unless a doubt says otherwise, but are taken as open shells only where all four functionals prefer that by 8 kJ/mol or more, since exact exchange favours it. Other singlet molecules are restricted and untested. r²SCAN has no exact exchange, and usually puts barriers too low. Spin–orbit coupling is left out, but for the levels of free O, OH and halogen atoms, which are from separate first-order PBE0 runs in our DFT code.", "CCSD(T)": "On restricted Hartree–Fock orbitals with a frozen core, in def2-TZVPP, plus MP2's change on going to def2-QZVPP. It isn't extrapolated to a complete basis. Transition metals' outer s and p shells, and the d shells of Ga to Br and In to I, are correlated in these valence bases with no counterpoise correction, which overbinds their saddles and complexes (by up to 26 kJ/mol, or 39%, in a few tests in MP2).", "thermal_terms": "Ideal gases at 1 bar, of rigid rotors with unscaled harmonic vibrations, each in one conformer. The entropy of modes under about 100 cm⁻¹ is damped by Grimme's formula. All the methods share these terms.", "rates": "Transition-state theory from the free reactants over each saddle, with Eckart's tunnelling. That is in series with their meeting, as hard spheres 5 Å across, and with the products' parting, by detailed balance with such a meeting (or for a single product, with its falling apart at kT/h). They're forward rates, in the limit of high pressure, with any complex in a steady state. An error of 10 kJ/mol changes one eightfold at 300 °C. The shared entropies' error can be tenfold too, and isn't in the spread."}, "known_errors": ["Against measurements on small molecules, ωB97M-V missed three of our five marks. Its reaction enthalpies are off by 7 kJ/mol on average (8%) in 27 cases with no transition metal, which passed, and by 20 (24%) in 14 with one, which missed. Its 16 rates of abstraction are off threefold on average, which passed. Its 12 other rates are off twentyfold, and their changes between like cases by 106%, which missed. The worst are its only two of transition metals: Ti(NMe2)4 with NH3 is ten million times too slow, for no known reason, and Fe(CO)4 with H2, which changes spin, 20,000 times too fast. Its 20 activation energies are off by 7 kJ/mol (42%), which missed. In that order CCSD(T), which lacks that Ti case, is off by 6%, 16%, elevenfold, eightfold and 21%. Four more cases have no calculated rate. Nearly all the rates are of silanes and germanes, and none is of Mo, W, Ru, Rh or Ir, nor of an exchange between centres, a silylation, an addition to an oxo or a transfer of O.", "In 47 random cases with a rate, most of them small, a separate search from other random starts gave one over ten times higher in 1 (2%), by 300,000 times, and over ten times lower in 2.", "DFT refines only the potential's lowest saddle for a stage, unless that fails. "], "molecules": {"MoCl5": {"spin": "doublet", "reacting_bonds": ["Mo–Cl 2.28 Å, order 1.13"], "charges_e": ["Mo +0.65"], "dipole_D": 1.23, "symmetry_number": 2}, "SiF2": {"spin": "singlet", "dipole_D": 1.09, "symmetry_number": 2}, "Mo(SiClF2)Cl4": {"spin": "doublet", "reacting_bonds": ["Mo–Si 2.48 Å, order 0.91", "Si–Cl 2.04 Å, order 1.14"], "charges_e": ["Mo +0.52", "Si +0.37"], "dipole_D": 0.93, "symmetry_number": 1}}, "the_parted_bond_in_the_product": "Mo–Cl 3.03 Å, order 0.21", "reaction_enthalpy_at_298_K_kJ_mol": {"ωB97M-V": -184.1, "PW6B95-D3(BJ)": -184.8, "PBE0-D3(BJ)": -194.5, "r²SCAN-D4": -189.7, "CCSD(T)": -181.8, "range": "12.7 kJ/mol, 7% of their mean size", "signs": "agree"}, "of_which_zero_point_kJ_mol": 7.9, "reaction_entropy_at_298_K_J_mol_K": -172.1, "ωB97M-V_reaction_free_energy_at_1_bar_kJ_mol": {"100 °C": -119.2, "200 °C": -101.2, "300 °C": -83.1, "400 °C": -65.2}, "paths": [{"whole_spin": "doublet", "tries": 64, "path": "The lowest found. A lower one may exist.", "stages": [{"no_barrier": "On the potential the free reactants can fall together into the product with no barrier. ωB97X-D3(BJ) single points at 20 places on that approach, from +2 to -237 kJ/mol over those molecules in their lowest spins, show none over 4 kJ/mol, though one between two of them wouldn't show, and that functional and basis tend to bind more than ωB97M-V does."}], "lowest_complexes_found": [{"what": "the reactants' complex", "enthalpy_over_the_free_reactants_at_298_K_kJ_mol": {"ωB97M-V": -25.7, "PW6B95-D3(BJ)": -31.2, "PBE0-D3(BJ)": -27.1, "r²SCAN-D4": -33.5, "range": "7.8 kJ/mol, 27% of their mean size", "signs": "agree"}, "entropy_at_298_K_J_mol_K": -166.7, "parting": ["Mo–Cl 2.44 Å, order 0.74"], "forming": ["Mo–Si 3.31 Å, order 0.06", "Si–Cl 2.50 Å, order 0.47"], "other_bonds_between_the_two": ["Mo–F 2.23 Å, order 0.26"], "charge_on_the_first_reactants_atoms_e": 0.11, "spin_on_them": 0.98}]}], "rates": {"no_saddle": "The methods enter only by the reaction's free energy, so their agreement says nothing of the rate's error.", "°C": [100, 200, 300, 400], "log10_rate_constant_cm3_per_molecule_and_s": {"hard spheres": [-9.5, -9.5, -9.4, -9.4]}, "ωB97M-V_log10_chance_per_collision": [0.0, 0.0, 0.0, 0.0], "ωB97M-V_limited_at_300_°C_by": "the reactants' meeting, so this is only a ceiling, and the need to line up can make the real rate far lower"}, "doubts": ["A single product has to lose its energy in collisions, so at a reactor's low pressure the rate can be far lower, or the product may fall apart in another way."], "run_times": ["search over shapes, conformers and spins, with the learned potential OrbMol-v2, 3 runs (3 to 9 atoms): 10 to 38 s each on 4 vCPUs (AMD EPYC, Intel Xeon).", "ωB97X-D3(BJ) relaxations and vibrations, and single points in four functionals, in PySCF, 2 runs (6 to 9 atoms): 1,621 to 2,896 s each on 16 vCPUs (AMD EPYC).", "ωB97X-D3(BJ) relaxations and vibrations, and single points in four functionals, in PySCF (3 atoms): 40 s on 4 vCPUs (AMD EPYC).", "search for a reaction's path, with the learned potential OrbMol-v2 (9 atoms): 176 s on 16 vCPUs (AMD EPYC).", "ωB97X-D3(BJ) single points along a path, in PySCF (9 atoms): 1,410 s on 16 vCPUs (AMD EPYC).", "ωB97X-D3(BJ) relaxation of a complex, its vibrations, and single points in four functionals, in PySCF (9 atoms): 2,403 s on 16 vCPUs (AMD EPYC).", "CCSD(T) in a triple-zeta basis, and MP2 in that and a quadruple-zeta one, in PySCF (6 atoms): 2,445 s on 16 vCPUs (AMD EPYC).", "CCSD(T) in a triple-zeta basis, and MP2 in that and a quadruple-zeta one, in PySCF (3 atoms): 43 s on 4 vCPUs (AMD EPYC).", "CCSD(T) in a triple-zeta basis, and MP2 in that and a quadruple-zeta one, in PySCF (9 atoms): 23,454 s on 32 vCPUs (Intel Xeon)."]}